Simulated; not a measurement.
{"material": "Fddd RuGa₂(111) on Ia-3 La₂O₃(110)", "family": "junctions of semiconductors and insulators", "design": {"substrate": "La2O3 Ia-3", "film": "RuGa2", "fit": 1}, "method": "One abrupt interface between two stoichiometric slabs in vacuum, at 0 K, with the film strained to the substrate. Indices are on the axes of each space group's standard setting. Each crystal was relaxed beforehand in r²SCAN+rVV10 in VASP. The learned potential PET-MAD ranked its faces and endings, and with D3 chose the arrangement, and but for magnetic metals and some other magnets set the film's thinning and inner displacements and each slab's far face, which DFT holds as they are. r²SCAN+rVV10 in our DFT code (PAW, 480 eV, dipole correction) relaxed up to 6 Å on each side of the interface, and the same atoms of each slab alone, for up to three pairs of endings. The values are those of the pair with the highest work of separation less the cost of its two cuts, which is the potential's less what the bare slabs gain in DFT. Band edges are those of the unstrained bulk crystals in HSE06, plus any spin–orbit shift from r²SCAN in VASP, lined up by the atoms' potentials in each slab's middle, and followed to the interface along any field there.", "check_against_measurements": {"summary": "The valence offsets were compared with published measurements on 103 pairs, whatever face was measured, and the conduction offsets on 40, many of them derived from measured gaps. They were 0.91 and 0.93 eV off (root mean square). Half of the valence offsets were within 0.38 eV, but 19 missed by over 1 eV, and the worst by 3.9 eV. Sorted afterwards, those with a face that is said to be made neutral by a partly filled plane, or with a warning of a field, did no better than predicting no change, and those with a gap of over 6 eV were about 1.2 eV off. The work and the dipole are unchecked. About a fifth of the library was added after this comparison: most of its magnets, ordered alloys and semimetals, every crystal of over 24 atoms, and those with Pr, Nd or a noble gas.", "properties": {"valence offset": {"bar": "missed, with a mean error in a change of 0.92 eV, against a bar of 0.35 and 1.76 for predicting no change", "least_change_taken_as_resolved": "0.95 eV"}, "conduction offset": {"bar": "missed, with a mean error in a change of 0.70 eV, against a bar of 0.35 and 1.42 for predicting no change", "least_change_taken_as_resolved": "0.95 eV"}}}, "warnings": ["Only those faces of La₂O₃ that have small cells were tried, so it may have one of lower energy.", "Nothing tests how far the two crystals would react in time, or whether this interface could be grown. Other faces, endings or oxygen contents can give very different values."], "caution": "Some of these results are doubtful; see the notes after them.", "substrate": {"formula": "La2O3", "space_group": "Ia-3", "lattice_lengths_A": [11.335, 11.335, 11.335], "face": "(110)", "cells_in_the_ending": 1, "outer_planes_before_relaxing": "LaO₃, La₃O₃ at 0.4 Å, La₃O₄ at 2.2 Å, LaO₂ at 2.5 Å", "on_the_relaxed_bare_face": "each element's outermost atom lies at a depth of 0.0 Å for O and 0.1 Å for La", "hse06_gap_eV": 4.91, "r2scan_rvv10_gap_without_spin_orbit_coupling_eV": 3.78, "spin_orbit_coupling_included": true, "bare_ionisation_energy_eV": 5.17, "bare_electron_affinity_eV": 0.26}, "film": {"formula": "RuGa2", "space_group": "Fddd", "lattice_lengths_A": [4.714, 8.158, 8.668], "face": "(111)", "cells_in_the_ending": 1, "outer_planes_before_relaxing": "Ga, RuGa at 1.1 Å, RuGa at 2.3 Å", "on_the_relaxed_bare_face": "each element's outermost atom lies at a depth of 0.0 Å for Ga and 1.0 Å for Ru", "note": "The lattice lengths are the unstrained crystal's, and the bare levels the strained film's.", "hse06_gap_eV": 0.59, "r2scan_rvv10_gap_without_spin_orbit_coupling_eV": 0.28, "spin_orbit_coupling_included": true, "bare_ionisation_energy_eV": 4.32, "bare_electron_affinity_eV": 3.73}, "fit": "4 cells of RuGa₂(111) on 1 of La₂O₃(110), with [10-1] along [1-1-1], in 90.8 Å² and 244 atoms; the film is strained by +3.8% and −3.0% in the plane and −0.3% along its normal", "values": {"valence_offset_eV": 3.94, "conduction_offset_eV": -0.38, "work_of_separation_J_per_m2": 1.34, "shortest_distance_across_A": 1.91, "interface_dipole_eV": 3.09, "alignment": "straddling (type I), with the lower conduction edge in RuGa₂ and the higher valence edge in RuGa₂"}, "standard_errors": {}, "definitions": {"valence_offset_eV": "The film's valence edge less the substrate's.", "conduction_offset_eV": "The film's conduction edge less the substrate's.", "work_of_separation_J_per_m2": "The energy to part the interface into two relaxed slabs, with the film still strained.", "shortest_distance_across_A": "The shortest distance between an atom of the substrate and one of the film.", "interface_dipole_eV": "How far joining raises the film's levels against the substrate's, from where a common vacuum level puts them."}, "search": ["the learned potential PET-MAD, with D3's dispersion, relaxed 64 placings of 2 pairs of endings, and has a work of separation of 1.36 J/m² for this one", "La₂O₃ ends, before relaxing and in one cell of its face, in LaO₃, La₃O₃ at 0.4 Å, La₃O₄ at 2.2 Å, LaO₂ at 2.5 Å", "RuGa₂ ends, before relaxing and in one cell of its face, in Ga, RuGa at 1.1 Å, RuGa at 2.3 Å"], "other_endings": ["in the same DFT with La₂O₃ ending in La₃O₄, LaO₂ at 0.4 Å, LaO₃ at 2.0 Å, La₃O₃ at 2.4 Å, which ranks 0.12 J/m² behind: valence offset +3.52 eV, conduction offset −0.80 eV, dipole +2.80 eV and work of separation 1.22 J/m², with a bare ionisation energy of 5.04 eV for La₂O₃ and Ga–O nearest across (its joined cell's furthest atom, of Ga, moved 2.00 Å; less sure, for next to no gap in the joined cell, states deep in a bare slab's gap and a rearranged joined cell)"], "bonding": "shortest distance across 1.91 Å (Ga–O, the film's atom first); contacts within 1.17 times their covalent radii and 0.7 Å of both atoms' shortest: Ga–O 5.5 per nm² at 1.91–1.96 Å, Ru–La 4.4 per nm² at 2.93–3.89 Å, Ga–La 6.6 per nm² at 3.04–3.74 Å", "structure": {"cell_A": [[9.816, 0.0, 0.0], [-3.272, 9.255, 0.0], [0.0, 0.0, 56.0]], "symbols": "La O O O La La O O O La O La O O La La O O La O La O O O La La O O O La O La O O La La O O La O La O O O La La O O O La O La O O La La O O La O La O O O La La O O O La O La O O La La O O La O La O O O La La O O O La O La O O La La O O La O Ga Ga Ru Ru Ga Ga Ga Ga Ru Ru Ga Ga Ga Ga Ru Ru Ga Ga Ga Ga Ru Ru Ga Ga Ga Ga Ru Ru Ga Ga Ga Ga Ru Ru Ga Ga Ga Ga Ru Ru Ga Ga Ga Ga Ru Ru Ga Ga Ga Ga Ru Ru Ga Ga Ga Ga Ru Ru Ga Ga Ga Ga Ru Ru Ga Ga Ga Ga Ru Ru Ga Ga Ga Ga Ru Ru Ga Ga Ga Ga Ru Ru Ga Ga Ga Ga Ru Ru Ga Ga Ga Ga Ru Ru Ga Ga Ga Ga Ru Ru Ga Ga Ga Ga Ru Ru Ga Ga Ga Ga Ru Ru Ga Ga Ga Ga Ru Ru Ga Ga Ga Ga Ru Ru Ga Ga Ga Ga Ru Ru Ga Ga Ga Ga Ru Ru Ga Ga Ga Ga Ru Ru Ga Ga", "substrate_atoms": 100, "positions_from_the_learned_potential_A": [[1.87, 5.61, 7.34], [5.87, 8.56, 7.44], [5.57, 0.93, 7.39], [4.21, 5.54, 7.53], [4.71, 3.2, 7.58], [-1.84, 7.83, 7.55], [6.94, 3.51, 7.84], [2.18, 3.46, 7.75], [-0.43, 5.98, 7.63], [7.86, 1.27, 7.75], [-0.83, 9.18, 9.06], [4.75, 7.07, 9.14], [2.24, 6.88, 9.22], [-0.58, 2.4, 9.37], [-1.57, 4.6, 9.36], [1.6, 9.25, 9.41], [7.16, 6.83, 9.46], [4.27, 2.35, 9.7], [1.77, 2.19, 9.68], [7.27, 0.12, 9.71], [-1.45, 7.96, 11.25], [7.11, 3.47, 11.29], [4.34, 5.98, 11.28], [-0.54, 5.66, 11.4], [1.82, 6.04, 11.45], [8.34, 1.43, 11.45], [2.22, 3.69, 11.53], [0.87, 8.36, 11.59], [0.89, 0.88, 11.6], [4.74, 3.62, 11.66], [4.17, 9.25, 13.13], [7.99, 4.76, 13.21], [-2.49, 7.17, 13.22], [4.06, 2.02, 13.34], [4.91, 6.94, 13.43], [1.64, 2.31, 13.43], [-0.78, 2.61, 13.52], [2.49, 6.72, 13.64], [1.82, 9.12, 13.66], [5.65, 4.64, 13.73], [8.37, 1.02, 15.21], [2.38, 3.73, 15.28], [-0.9, 5.52, 15.29], [1.04, 0.95, 15.37], [-1.82, 7.83, 15.44], [4.72, 3.21, 15.44], [0.55, 8.24, 15.51], [5.5, 7.94, 15.58], [5.99, 1.17, 15.59], [1.45, 5.92, 15.67], [5.76, 4.56, 17.14], [1.45, 2.45, 17.21], [8.77, 2.27, 17.23], [2.72, 7.07, 17.35], [4.91, 0.0, 17.44], [-1.64, 4.63, 17.44], [3.82, 2.18, 17.53], [-2.23, 6.98, 17.65], [5.09, 6.81, 17.67], [0.78, 4.7, 17.74], [5.09, 3.34, 19.22], [0.55, 8.09, 19.29], [1.04, 1.32, 19.3], [5.99, 1.01, 19.38], [8.37, 1.42, 19.44], [1.82, 6.05, 19.44], [5.5, 8.3, 19.51], [7.44, 3.73, 19.59], [4.17, 5.53, 19.6], [-1.82, 8.23, 19.67], [0.93, 4.63, 21.18], [4.71, 0.12, 21.2], [4.04, 2.56, 21.24], [7.34, 6.65, 21.37], [1.65, 2.3, 21.46], [4.92, 6.92, 21.43], [2.5, 7.24, 21.55], [9.06, 2.12, 21.62], [-1.43, 4.54, 21.6], [2.36, 0.0, 21.72], [1.84, 5.65, 23.23], [5.63, 8.29, 23.33], [5.62, 0.94, 23.26], [4.3, 5.61, 23.4], [4.74, 3.26, 23.42], [-1.81, 7.9, 23.49], [7.17, 3.64, 23.5], [2.23, 3.31, 23.7], [-0.52, 5.82, 23.6], [7.95, 1.24, 23.5], [2.51, 0.21, 24.9], [4.71, 7.06, 25.23], [2.27, 6.95, 25.27], [-0.6, 2.29, 25.31], [-1.49, 4.6, 25.29], [4.84, 0.03, 25.41], [7.1, 6.6, 25.38], [4.41, 2.37, 25.59], [1.84, 2.19, 25.79], [7.33, 0.11, 25.52], [8.04, 3.99, 48.66], [0.53, 1.9, 48.06], [7.89, 1.63, 47.64], [6.48, 4.38, 46.56], [-0.81, 3.69, 46.36], [6.6, 1.97, 45.5], [9.08, 1.26, 45.17], [7.6, 4.13, 44.23], [0.26, 3.49, 43.92], [7.78, 1.69, 43.0], [0.43, 1.06, 42.74], [-1.06, 3.89, 41.79], [6.32, 3.2, 41.49], [8.92, 1.4, 40.54], [7.3, 5.4, 40.28], [0.08, 3.58, 39.32], [7.45, 2.96, 39.06], [0.24, 1.15, 38.11], [-1.38, 5.1, 37.81], [1.22, 3.3, 36.86], [8.6, 2.67, 36.6], [7.1, 5.48, 35.64], [-0.25, 4.85, 35.38], [7.26, 3.05, 34.43], [-0.08, 2.37, 34.13], [-1.57, 5.2, 33.18], [0.9, 4.57, 32.92], [8.4, 2.74, 32.0], [1.03, 2.14, 31.6], [-0.36, 4.92, 30.76], [6.96, 4.29, 30.54], [-0.1, 2.39, 29.01], [7.17, 1.88, 29.1], [0.8, 4.68, 28.35], [8.17, 4.24, 28.26], [8.49, 1.16, 26.7], [3.13, 3.99, 48.66], [5.44, 1.9, 48.06], [2.98, 1.63, 47.64], [1.58, 4.38, 46.56], [4.09, 3.69, 46.36], [1.69, 1.97, 45.5], [4.17, 1.26, 45.17], [2.7, 4.13, 44.23], [5.17, 3.49, 43.92], [2.87, 1.69, 43.0], [5.34, 1.06, 42.74], [3.84, 3.89, 41.79], [1.41, 3.2, 41.49], [4.02, 1.4, 40.54], [2.39, 5.4, 40.28], [4.99, 3.58, 39.32], [2.55, 2.96, 39.06], [5.14, 1.15, 38.11], [3.53, 5.1, 37.81], [6.13, 3.3, 36.86], [3.69, 2.67, 36.6], [2.19, 5.48, 35.64], [4.66, 4.85, 35.38], [2.35, 3.05, 34.43], [4.82, 2.37, 34.13], [3.34, 5.2, 33.18], [5.81, 4.57, 32.92], [3.52, 2.76, 31.99], [5.98, 2.13, 31.69], [4.49, 4.99, 30.75], [2.09, 4.24, 30.43], [4.65, 2.5, 29.5], [2.27, 1.84, 29.31], [5.73, 4.73, 28.37], [3.27, 4.37, 27.94], [5.46, 2.63, 27.15], [3.95, 8.61, 48.66], [6.26, 6.53, 48.06], [3.8, 6.25, 47.64], [2.39, 9.01, 46.56], [4.91, 8.32, 46.36], [2.51, 6.6, 45.5], [4.99, 5.89, 45.17], [3.51, 8.76, 44.23], [5.99, 8.11, 43.92], [3.69, 6.31, 43.0], [6.15, 5.69, 42.74], [4.66, 8.51, 41.79], [2.23, 7.83, 41.49], [4.83, 6.03, 40.54], [6.48, 0.78, 40.28], [5.8, 8.21, 39.32], [3.36, 7.58, 39.06], [5.96, 5.78, 38.11], [7.62, 0.47, 37.81], [6.95, 7.93, 36.86], [4.51, 7.3, 36.6], [6.29, 0.85, 35.64], [8.75, 0.22, 35.38], [3.17, 7.68, 34.43], [5.64, 7.0, 34.13], [7.43, 0.57, 33.18], [-3.19, 9.2, 32.92], [4.32, 7.4, 32.0], [6.78, 6.79, 31.73], [8.6, 0.42, 30.72], [2.86, 8.92, 30.51], [5.46, 7.1, 29.5], [3.04, 6.53, 29.31], [6.45, 9.17, 28.36], [3.92, 8.68, 28.16], [6.93, 6.91, 27.28], [-0.96, 8.61, 48.66], [1.35, 6.53, 48.06], [-1.11, 6.25, 47.64], [-2.51, 9.01, 46.56], [0.0, 8.32, 46.36], [7.42, 6.6, 45.5], [0.08, 5.89, 45.17], [-1.39, 8.76, 44.23], [1.08, 8.11, 43.92], [-1.22, 6.31, 43.0], [1.25, 5.69, 42.74], [-0.25, 8.51, 41.79], [-2.68, 7.83, 41.49], [-0.08, 6.03, 40.54], [1.57, 0.78, 40.28], [0.9, 8.21, 39.32], [-1.54, 7.58, 39.06], [1.05, 5.78, 38.11], [2.71, 0.47, 37.81], [2.04, 7.93, 36.86], [-0.4, 7.3, 36.6], [1.38, 0.85, 35.64], [3.84, 0.22, 35.38], [-1.74, 7.68, 34.43], [0.73, 7.0, 34.13], [2.52, 0.57, 33.18], [1.72, 9.2, 32.92], [-0.58, 7.38, 32.03], [1.87, 6.74, 31.66], [3.67, 0.33, 30.76], [-2.0, 8.91, 30.5], [0.53, 7.13, 29.4], [-1.85, 6.49, 29.43], [1.53, 9.24, 28.38], [-0.92, 8.9, 27.96], [1.64, 6.58, 27.08]], "relaxed_positions_A": [[1.87, 5.61, 7.34], [5.87, 8.56, 7.44], [5.57, 0.93, 7.39], [4.21, 5.54, 7.53], [4.71, 3.2, 7.58], [-1.84, 7.83, 7.55], [6.94, 3.51, 7.84], [2.18, 3.46, 7.75], [-0.43, 5.98, 7.63], [7.86, 1.27, 7.75], [-0.83, 9.18, 9.06], [4.75, 7.07, 9.14], [2.24, 6.88, 9.22], [-0.58, 2.4, 9.37], [-1.57, 4.6, 9.36], [1.6, 9.25, 9.41], [7.16, 6.83, 9.46], [4.27, 2.35, 9.7], [1.77, 2.19, 9.68], [7.27, 0.12, 9.71], [-1.45, 7.96, 11.25], [7.11, 3.47, 11.29], [4.34, 5.98, 11.28], [-0.54, 5.66, 11.4], [1.82, 6.04, 11.45], [8.34, 1.43, 11.45], [2.22, 3.69, 11.53], [0.87, 8.36, 11.59], [0.89, 0.88, 11.6], [4.74, 3.62, 11.66], [4.17, 9.25, 13.13], [7.99, 4.76, 13.21], [-2.49, 7.17, 13.22], [4.06, 2.02, 13.34], [4.91, 6.94, 13.43], [1.64, 2.31, 13.43], [-0.78, 2.61, 13.52], [2.49, 6.72, 13.64], [1.82, 9.12, 13.66], [5.65, 4.64, 13.73], [8.37, 1.02, 15.21], [2.38, 3.73, 15.28], [-0.9, 5.52, 15.29], [1.04, 0.95, 15.37], [-1.82, 7.83, 15.44], [4.72, 3.21, 15.44], [0.55, 8.24, 15.51], [5.5, 7.94, 15.58], [5.99, 1.17, 15.59], [1.45, 5.92, 15.67], [5.76, 4.56, 17.14], [1.45, 2.45, 17.21], [8.77, 2.27, 17.23], [2.72, 7.07, 17.35], [4.91, 0.0, 17.44], [-1.64, 4.63, 17.44], [3.82, 2.18, 17.53], [-2.23, 6.98, 17.65], [5.09, 6.81, 17.67], [0.78, 4.7, 17.74], [5.09, 3.34, 19.22], [0.55, 8.09, 19.29], [1.04, 1.32, 19.3], [5.99, 1.01, 19.38], [8.37, 1.42, 19.44], [1.82, 6.05, 19.44], [5.5, 8.3, 19.51], [7.44, 3.73, 19.59], [4.17, 5.53, 19.6], [-1.82, 8.23, 19.67], [0.92, 4.62, 21.18], [4.7, 0.13, 21.22], [4.04, 2.57, 21.26], [7.33, 6.65, 21.37], [1.65, 2.3, 21.5], [4.92, 6.92, 21.45], [2.49, 7.24, 21.55], [9.05, 2.12, 21.62], [-1.43, 4.53, 21.63], [2.36, -0.0, 21.71], [1.84, 5.64, 23.26], [5.63, 8.31, 23.33], [5.59, 0.93, 23.28], [4.29, 5.61, 23.41], [4.72, 3.24, 23.49], [-1.81, 7.89, 23.51], [7.15, 3.63, 23.5], [2.21, 3.31, 23.71], [-0.53, 5.8, 23.61], [7.92, 1.26, 23.52], [2.54, 0.22, 24.87], [4.71, 7.11, 25.23], [2.25, 6.96, 25.28], [-0.63, 2.28, 25.32], [-1.51, 4.6, 25.32], [4.84, 0.04, 25.48], [7.09, 6.63, 25.4], [4.45, 2.37, 25.66], [1.79, 2.14, 25.81], [7.3, 0.13, 25.53], [8.05, 4.0, 48.69], [0.55, 1.92, 48.1], [7.9, 1.64, 47.68], [6.5, 4.4, 46.6], [-0.8, 3.7, 46.39], [6.62, 1.98, 45.53], [9.1, 1.28, 45.21], [7.62, 4.14, 44.26], [0.28, 3.5, 43.96], [7.79, 1.7, 43.04], [0.45, 1.07, 42.77], [-1.05, 3.9, 41.83], [6.33, 3.22, 41.53], [8.94, 1.42, 40.58], [7.32, 5.42, 40.31], [0.1, 3.6, 39.36], [7.47, 2.97, 39.09], [0.25, 1.17, 38.15], [-1.37, 5.11, 37.85], [1.24, 3.32, 36.9], [8.61, 2.69, 36.63], [7.12, 5.49, 35.68], [-0.23, 4.87, 35.41], [7.28, 3.07, 34.47], [-0.07, 2.38, 34.17], [-1.55, 5.21, 33.22], [0.92, 4.58, 32.95], [8.41, 2.74, 32.03], [1.03, 2.14, 31.64], [-0.34, 4.89, 30.79], [6.96, 4.26, 30.59], [-0.1, 2.36, 29.03], [7.16, 1.85, 29.08], [0.82, 4.64, 28.36], [8.18, 4.22, 28.33], [8.46, 1.15, 26.73], [3.14, 4.0, 48.69], [5.46, 1.92, 48.1], [3.0, 1.64, 47.68], [1.59, 4.4, 46.6], [4.11, 3.7, 46.39], [1.71, 1.98, 45.53], [4.19, 1.28, 45.21], [2.71, 4.14, 44.26], [5.18, 3.5, 43.96], [2.89, 1.7, 43.04], [5.35, 1.07, 42.77], [3.86, 3.9, 41.83], [1.43, 3.22, 41.53], [4.03, 1.42, 40.58], [2.41, 5.42, 40.31], [5.0, 3.6, 39.36], [2.56, 2.97, 39.09], [5.16, 1.17, 38.15], [3.54, 5.11, 37.85], [6.15, 3.32, 36.9], [3.71, 2.69, 36.63], [2.21, 5.49, 35.68], [4.68, 4.87, 35.41], [2.37, 3.07, 34.47], [4.84, 2.38, 34.17], [3.36, 5.21, 33.22], [5.82, 4.58, 32.95], [3.53, 2.76, 32.0], [5.98, 2.13, 31.73], [4.5, 4.99, 30.78], [2.1, 4.23, 30.47], [4.65, 2.49, 29.49], [2.28, 1.8, 29.33], [5.73, 4.76, 28.41], [3.27, 4.3, 28.01], [5.62, 2.74, 27.12], [3.96, 8.63, 48.69], [6.27, 6.55, 48.1], [3.81, 6.27, 47.68], [2.41, 9.03, 46.6], [4.93, 8.33, 46.39], [2.53, 6.61, 45.53], [5.01, 5.91, 45.21], [3.53, 8.77, 44.26], [6.0, 8.13, 43.96], [3.7, 6.33, 43.04], [6.17, 5.7, 42.77], [4.68, 8.53, 41.83], [2.24, 7.84, 41.53], [4.85, 6.05, 40.58], [6.5, 0.79, 40.31], [5.82, 8.23, 39.36], [3.38, 7.6, 39.09], [5.98, 5.8, 38.15], [7.63, 0.49, 37.85], [6.97, 7.94, 36.9], [4.52, 7.31, 36.63], [6.3, 0.87, 35.68], [8.77, 0.24, 35.41], [3.19, 7.69, 34.47], [5.66, 7.01, 34.17], [7.45, 0.58, 33.22], [-3.17, 9.21, 32.95], [4.32, 7.4, 32.03], [6.79, 6.78, 31.77], [8.63, 0.44, 30.75], [2.89, 8.9, 30.57], [5.47, 7.1, 29.54], [3.03, 6.52, 29.32], [6.45, 9.15, 28.36], [3.93, 8.64, 28.21], [6.94, 6.92, 27.31], [-0.95, 8.63, 48.69], [1.37, 6.55, 48.1], [-1.09, 6.27, 47.68], [-2.5, 9.03, 46.6], [0.02, 8.33, 46.39], [7.44, 6.61, 45.53], [0.1, 5.91, 45.21], [-1.38, 8.77, 44.26], [1.09, 8.13, 43.96], [-1.2, 6.33, 43.04], [1.26, 5.7, 42.77], [-0.23, 8.53, 41.83], [-2.66, 7.84, 41.53], [-0.06, 6.05, 40.58], [1.59, 0.79, 40.31], [0.91, 8.23, 39.36], [-1.53, 7.6, 39.09], [1.07, 5.8, 38.15], [2.72, 0.49, 37.85], [2.06, 7.94, 36.9], [-0.38, 7.31, 36.63], [1.39, 0.87, 35.68], [3.86, 0.24, 35.41], [-1.72, 7.69, 34.47], [0.75, 7.01, 34.17], [2.54, 0.58, 33.22], [1.73, 9.21, 32.95], [-0.56, 7.39, 32.03], [1.87, 6.73, 31.69], [3.67, 0.32, 30.82], [-2.01, 8.89, 30.54], [0.54, 7.1, 29.41], [-1.86, 6.45, 29.48], [1.52, 9.24, 28.41], [-0.92, 8.86, 28.04], [1.73, 6.46, 27.07]], "largest_force_eV_per_A": 0.047}, "notes_on_the_results": {"warnings": ["Alone, the slab of RuGa₂ has states deep in its gap, as a face that isn't fully reconstructed does. Its bare levels, the dipole and the work may therefore be far from a real surface's, and so may the line-up where the crystals hardly bond.", "The joined cell has next to no gap in r²SCAN, so the offsets depend on how the states there are filled.", "The joined cell has rearranged, moving an atom of Ga in RuGa₂ by 2.5 Å, and another search could end elsewhere."]}, "run_times": ["structure search with the learned potential PET-MAD and D3 (244 atoms): 855 s on 16 vCPUs (AMD EPYC).", "r²SCAN+rVV10 potentials and edges of a bulk crystal in our DFT code, 2 runs (6 to 40 atoms): 5 to 14 s each on 16 vCPUs (AMD EPYC).", "HSE06 band edges of a bulk crystal in our DFT code (40 atoms): 18 s on 60 vCPUs (AMD EPYC).", "HSE06 band edges of a bulk crystal in our DFT code (6 atoms): 21 s on 16 vCPUs (AMD EPYC).", "r²SCAN+rVV10 relaxation of a slab in our DFT code, 5 runs (100 to 244 atoms): 66 to 2,636 s each on 16 vCPUs (AMD EPYC, Intel Xeon).", "r²SCAN+rVV10 single point of a slab in our DFT code, 5 runs (100 to 244 atoms): 57 to 422 s each on 16 vCPUs (Intel Xeon)."]}